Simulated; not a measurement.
{"material": "P-6c2 BaTiSi₃O₉(0001) on R3m MoS₂(0001)", "family": "junctions of semiconductors and insulators", "design": {"substrate": "MoS2 R3m", "film": "BaTiSi3O9", "fit": 1}, "method": "One abrupt interface between two stoichiometric slabs in vacuum, at 0 K, with the film strained to the substrate. Indices are on the axes of each space group's standard setting. Each crystal was relaxed beforehand in r²SCAN+rVV10 in VASP. The learned potential PET-MAD ranked its faces and endings, and with D3 chose the arrangement, and but for magnetic metals and some other magnets set the film's thinning and inner displacements and each slab's far face, which DFT holds as they are. r²SCAN+rVV10 in our DFT code (PAW, 480 eV, dipole correction) relaxed up to 6 Å on each side of the interface, and the same atoms of each slab alone, for up to three pairs of endings. The values are those of the pair with the highest work of separation less the cost of its two cuts, which is the potential's less what the bare slabs gain in DFT. Band edges are those of the unstrained bulk crystals in HSE06, plus any spin–orbit shift from r²SCAN in VASP, lined up by the atoms' potentials in each slab's middle, and followed to the interface along any field there.", "check_against_measurements": {"summary": "The valence offsets were compared with published measurements on 103 pairs, whatever face was measured, and the conduction offsets on 40, many of them derived from measured gaps. They were 0.91 and 0.93 eV off (root mean square). Half of the valence offsets were within 0.38 eV, but 19 missed by over 1 eV, and the worst by 3.9 eV. Sorted afterwards, those with a face that is said to be made neutral by a partly filled plane, or with a warning of a field, did no better than predicting no change, and those with a gap of over 6 eV were about 1.2 eV off. The work and the dipole are unchecked. About a fifth of the library was added after this comparison: most of its magnets, ordered alloys and semimetals, every crystal of over 24 atoms, and those with Pr, Nd or a noble gas.", "properties": {"valence offset": {"bar": "missed, with a mean error in a change of 0.92 eV, against a bar of 0.35 and 1.76 for predicting no change", "least_change_taken_as_resolved": "0.95 eV"}, "conduction offset": {"bar": "missed, with a mean error in a change of 0.70 eV, against a bar of 0.35 and 1.42 for predicting no change", "least_change_taken_as_resolved": "0.95 eV"}}}, "known_limit": "Our DFT code often warns that a k-mesh, which is shifted off Γ, lacks the crystal's symmetry. For 107 bulk crystals with that warning, the HSE06 gaps were within 0.1 eV of VASP's. Its effect on the slabs is untested.", "warnings": ["Only those faces of BaTiSi₃O₉ that have small cells were tried, so it may have one of lower energy.", "Nothing tests how far the two crystals would react in time, or whether this interface could be grown. Other faces, endings or oxygen contents can give very different values."], "caution": "Some of these results are doubtful; see the notes after them.", "substrate": {"formula": "MoS2", "space_group": "R3m", "lattice_lengths_A": [3.178, 3.178, 18.608], "face": "(0001)", "cells_in_the_ending": 1, "outer_planes_before_relaxing": "S, Mo at 1.6 Å", "on_the_relaxed_bare_face": "each element's outermost atom lies at a depth of 0.0 Å for S and 1.6 Å for Mo", "hse06_gap_eV": 1.41, "r2scan_rvv10_gap_without_spin_orbit_coupling_eV": 1.02, "spin_orbit_coupling_included": true, "bare_ionisation_energy_eV": 5.74, "bare_electron_affinity_eV": 4.33}, "film": {"formula": "BaTiSi3O9", "space_group": "P-6c2", "lattice_lengths_A": [6.63, 6.63, 9.784], "face": "(0001)", "cells_in_the_ending": 2, "outer_planes_before_relaxing": "O₃, Si₆O₆ at 1.3 Å, O₆ at 2.7 Å", "on_the_relaxed_bare_face": "each element's outermost atom lies at a depth of 0.0 Å for O, 0.6 Å for Si, 3.0 Å for Ba and 3.4 Å for Ti", "note": "The lattice lengths are the unstrained crystal's, and the bare levels the strained film's.", "hse06_gap_eV": 5.07, "r2scan_rvv10_gap_without_spin_orbit_coupling_eV": 3.72, "spin_orbit_coupling_included": true, "bare_ionisation_energy_eV": 8.19, "bare_electron_affinity_eV": 3.13}, "fit": "2 cells of BaTiSi₃O₉(0001) on 8 of MoS₂(0001), with [1-210] along [1-210], in 70.0 Å² and 208 atoms; the film is strained by −4.2% and −4.2% in the plane and +3.6% along its normal", "values": {"valence_offset_eV": -2.28, "conduction_offset_eV": 1.37, "work_of_separation_J_per_m2": 0.33, "shortest_distance_across_A": 3.05, "interface_dipole_eV": 0.17, "alignment": "straddling (type I), with the lower conduction edge in MoS₂ and the higher valence edge in MoS₂"}, "standard_errors": {"work_of_separation_J_per_m2": 0.02, "valence_offset_eV": 0.05, "conduction_offset_eV": 0.05, "interface_dipole_eV": 0.19, "shortest_distance_across_A": 0.12}, "definitions": {"valence_offset_eV": "The film's valence edge less the substrate's.", "conduction_offset_eV": "The film's conduction edge less the substrate's.", "work_of_separation_J_per_m2": "The energy to part the interface into two relaxed slabs, with the film still strained.", "shortest_distance_across_A": "The shortest distance between an atom of the substrate and one of the film.", "interface_dipole_eV": "How far joining raises the film's levels against the substrate's, from where a common vacuum level puts them.", "standard_errors": "Rough allowances for tied endings, a field in a slab, charge in r²SCAN's bands or a semimetal's gap on the k-mesh. They aren't statistical, and leave out the method's own error."}, "search": ["the learned potential PET-MAD, with D3's dispersion, relaxed 32 placings of 2 pairs of endings, and has a work of separation of 0.39 J/m² for this one", "MoS₂ ends, before relaxing and in one cell of its face, in S, Mo at 1.6 Å", "BaTiSi₃O₉(0001) is made neutral by a partly filled outer plane, and ends, before relaxing and in 2 cells of its face, in O₃, Si₆O₆ at 1.3 Å, O₆ at 2.7 Å"], "other_endings": ["in the same DFT with BaTiSi₃O₉ ending in O₃, Ba₂Ti₂ at 1.1 Å, O₆ at 2.2 Å, which ranks 0.04 J/m² behind: valence offset −2.19 eV, conduction offset +1.47 eV, dipole −0.22 eV and work of separation 0.29 J/m², with a bare ionisation energy of 7.71 eV for BaTiSi₃O₉ and O–S nearest across (its joined cell's furthest atom, of O, moved 1.15 Å; less sure, for a rearranged bare slab)", "another pair of endings ties with the first, in this ranking or in the potential's alone, so its values could have come first"], "bonding": "shortest distance across 3.05 Å (O–S, the film's atom first); contacts within 1.17 times their covalent radii and 0.7 Å of both atoms' shortest: none", "structure": {"cell_A": [[6.355, 0.0, 0.0], [0.0, 11.007, 0.0], [0.0, 0.0, 57.6]], "symbols": "S Mo S S Mo S S Mo S S Mo S S Mo S S Mo S S Mo S S Mo S S Mo S S Mo S S Mo S S Mo S S Mo S S Mo S S Mo S S Mo S S Mo S S Mo S S Mo S S Mo S S Mo S S Mo S S Mo S S Mo S S Mo S S Mo S S Mo S S Mo S S Mo S S Mo S S Mo S S Mo S O O O Ba Ti Ba Ti O O O O O O Si Si Si O O O Si Si Si O O O O O O O O O Ba Ti Ba Ti O O O O O O Si Si Si O O O Si Si Si O O O O O O O O O Ba Ti Ba Ti O O O O O O Si Si Si O O O Si Si Si O O O O O O O O O Ba Ti Ba Ti O O O O O O Si Si Si O O O Si Si Si O O O O O O", "substrate_atoms": 96, "positions_from_the_learned_potential_A": [[1.59, 0.93, 6.81], [1.59, 2.76, 8.37], [1.59, 0.93, 9.92], [-0.0, 0.0, 12.96], [6.36, 1.83, 14.51], [0.0, 0.0, 16.07], [-0.0, 1.83, 19.16], [1.59, 0.92, 20.71], [0.0, 1.83, 22.27], [1.6, 0.91, 25.26], [1.59, 2.74, 26.82], [1.6, 0.9, 28.36], [4.76, 0.93, 6.81], [4.76, 2.76, 8.37], [4.76, 0.93, 9.92], [3.18, 0.0, 12.96], [3.18, 1.83, 14.51], [3.18, 0.0, 16.07], [3.18, 1.83, 19.16], [4.77, 0.92, 20.71], [3.18, 1.83, 22.27], [4.78, 0.91, 25.26], [4.78, 2.74, 26.82], [4.77, 0.91, 28.36], [3.18, 3.68, 6.81], [3.18, 5.51, 8.37], [3.18, 3.68, 9.92], [1.59, 2.75, 12.96], [1.59, 4.59, 14.51], [1.59, 2.75, 16.07], [1.59, 4.59, 19.16], [3.18, 3.67, 20.71], [1.59, 4.59, 22.27], [3.19, 3.67, 25.28], [3.19, 5.49, 26.85], [3.19, 3.64, 28.38], [1.59, 6.43, 6.81], [1.59, 8.26, 8.37], [1.59, 6.43, 9.92], [-0.0, 5.5, 12.96], [6.36, 7.34, 14.51], [0.0, 5.5, 16.07], [-0.0, 7.34, 19.16], [1.59, 6.42, 20.71], [0.0, 7.34, 22.27], [1.6, 6.4, 25.3], [1.6, 8.25, 26.84], [1.61, 6.42, 28.41], [6.35, 3.68, 6.81], [6.35, 5.51, 8.37], [6.35, 3.68, 9.92], [4.77, 2.75, 12.96], [4.77, 4.59, 14.51], [4.77, 2.75, 16.07], [4.77, 4.59, 19.16], [6.36, 3.67, 20.71], [4.77, 4.59, 22.27], [0.01, 3.67, 25.28], [0.01, 5.49, 26.85], [0.01, 3.64, 28.4], [4.76, 6.43, 6.81], [4.76, 8.26, 8.37], [4.76, 6.43, 9.92], [3.18, 5.5, 12.96], [3.18, 7.34, 14.51], [3.18, 5.5, 16.07], [3.18, 7.34, 19.16], [4.77, 6.42, 20.71], [3.18, 7.34, 22.27], [4.78, 6.41, 25.3], [4.78, 8.25, 26.84], [4.78, 6.42, 28.4], [3.18, 9.18, 6.81], [3.18, 0.01, 8.37], [3.18, 9.18, 9.92], [1.59, 8.26, 12.96], [1.59, 10.09, 14.51], [1.59, 8.26, 16.07], [1.59, 10.09, 19.16], [3.18, 9.17, 20.71], [1.59, 10.09, 22.27], [3.19, 9.15, 25.27], [3.19, 10.99, 26.81], [3.19, 9.18, 28.39], [6.35, 9.18, 6.81], [6.35, 0.01, 8.37], [6.35, 9.18, 9.92], [4.77, 8.26, 12.96], [4.77, 10.09, 14.51], [4.77, 8.26, 16.07], [4.77, 10.09, 19.16], [6.36, 9.17, 20.71], [4.77, 10.09, 22.27], [0.01, 9.15, 25.27], [0.01, 11.0, 26.81], [0.01, 9.18, 28.38], [6.19, 0.64, 50.79], [3.58, 6.48, 50.56], [2.33, 3.95, 50.63], [3.26, 8.54, 49.32], [6.27, 0.17, 49.19], [0.03, 3.55, 50.16], [3.02, 5.16, 49.54], [0.64, 1.6, 48.3], [4.6, 10.93, 48.39], [0.77, 9.62, 48.56], [3.57, 6.48, 47.91], [1.32, 5.41, 48.6], [4.23, 3.99, 48.5], [4.65, 6.83, 46.81], [0.41, 8.91, 47.11], [1.17, 6.05, 47.13], [5.23, 8.35, 47.23], [1.45, 7.67, 47.11], [5.94, 5.86, 46.82], [1.49, 1.6, 46.92], [3.8, 3.47, 47.04], [4.2, 0.55, 46.95], [2.21, 3.04, 46.96], [4.64, 2.09, 46.83], [2.58, 0.4, 46.96], [4.73, 10.83, 45.64], [0.71, 9.72, 45.75], [0.65, 1.42, 45.58], [1.75, 5.43, 45.76], [4.09, 4.31, 45.7], [4.02, 6.99, 45.35], [3.12, 9.16, 44.48], [6.29, 11.0, 44.48], [6.29, 3.66, 44.48], [3.12, 5.49, 44.48], [1.48, 10.91, 43.32], [5.45, 9.7, 43.32], [5.6, 1.37, 43.32], [4.66, 5.41, 43.32], [2.27, 4.2, 43.32], [2.42, 6.87, 43.32], [1.61, 6.95, 41.94], [5.78, 8.95, 41.94], [5.14, 6.07, 41.94], [0.97, 8.45, 41.94], [4.79, 7.66, 41.94], [0.4, 5.87, 41.94], [4.78, 1.45, 41.94], [2.6, 3.45, 41.94], [1.96, 0.57, 41.94], [4.15, 2.95, 41.94], [1.61, 2.16, 41.94], [3.58, 0.36, 41.94], [5.6, 1.37, 40.56], [1.48, 10.92, 40.56], [5.45, 9.7, 40.56], [2.42, 6.87, 40.56], [4.66, 5.41, 40.56], [2.27, 4.2, 40.56], [3.12, 9.16, 39.41], [6.29, 11.0, 39.41], [6.29, 3.66, 39.41], [3.12, 5.49, 39.41], [0.64, 1.37, 38.26], [4.75, 10.92, 38.26], [0.79, 9.7, 38.26], [3.81, 6.87, 38.26], [1.57, 5.41, 38.26], [3.96, 4.2, 38.26], [4.63, 6.95, 36.88], [0.45, 8.96, 36.88], [1.09, 6.08, 36.88], [5.26, 8.45, 36.87], [1.44, 7.66, 36.87], [5.83, 5.86, 36.88], [1.45, 1.45, 36.88], [3.63, 3.45, 36.88], [4.27, 0.57, 36.88], [2.08, 2.95, 36.87], [4.62, 2.16, 36.87], [2.66, 0.36, 36.88], [4.77, 10.81, 35.57], [0.86, 9.73, 35.52], [0.56, 1.38, 35.53], [1.57, 5.37, 35.48], [4.09, 4.26, 35.57], [3.74, 6.95, 35.52], [3.09, 9.4, 34.15], [6.26, 10.95, 34.35], [0.07, 3.48, 33.99], [3.2, 5.46, 34.5], [1.34, 0.55, 33.16], [5.77, 9.19, 33.4], [4.98, 0.7, 33.21], [4.84, 5.68, 33.43], [2.76, 4.01, 33.34], [2.24, 6.77, 33.0], [1.15, 6.9, 31.91], [5.59, 8.92, 31.83], [4.82, 6.01, 31.87], [0.76, 8.33, 31.34], [4.61, 7.6, 31.55], [0.11, 5.75, 31.5], [4.78, 0.83, 31.57], [3.24, 3.56, 31.85], [1.57, 1.18, 31.63], [4.52, 2.59, 31.66], [1.85, 2.82, 31.41], [3.05, 0.57, 31.22], [0.07, 1.08, 30.99], [4.96, 10.15, 31.07], [3.76, 5.01, 31.14]], "relaxed_positions_A": [[1.59, 0.93, 6.81], [1.59, 2.76, 8.37], [1.59, 0.93, 9.92], [0.0, 0.0, 12.96], [6.36, 1.83, 14.51], [0.0, 0.0, 16.07], [0.0, 1.83, 19.16], [1.59, 0.92, 20.71], [0.0, 1.83, 22.27], [1.6, 0.91, 25.29], [1.6, 2.74, 26.86], [1.61, 0.91, 28.39], [4.76, 0.93, 6.81], [4.76, 2.76, 8.37], [4.76, 0.93, 9.92], [3.18, 0.0, 12.96], [3.18, 1.83, 14.51], [3.18, 0.0, 16.07], [3.18, 1.83, 19.16], [4.77, 0.92, 20.71], [3.18, 1.83, 22.27], [4.78, 0.92, 25.3], [4.78, 2.75, 26.86], [4.77, 0.91, 28.4], [3.18, 3.68, 6.81], [3.18, 5.51, 8.37], [3.18, 3.68, 9.92], [1.59, 2.75, 12.96], [1.59, 4.59, 14.51], [1.59, 2.75, 16.07], [1.59, 4.59, 19.16], [3.18, 3.67, 20.71], [1.59, 4.59, 22.27], [3.19, 3.67, 25.31], [3.19, 5.49, 26.88], [3.19, 3.64, 28.41], [1.59, 6.43, 6.81], [1.59, 8.26, 8.37], [1.59, 6.43, 9.92], [0.0, 5.5, 12.96], [6.36, 7.34, 14.51], [0.0, 5.5, 16.07], [0.0, 7.34, 19.16], [1.59, 6.42, 20.71], [0.0, 7.34, 22.27], [1.6, 6.41, 25.33], [1.6, 8.25, 26.87], [1.61, 6.42, 28.45], [6.35, 3.68, 6.81], [6.35, 5.51, 8.37], [6.35, 3.68, 9.92], [4.77, 2.75, 12.96], [4.77, 4.59, 14.51], [4.77, 2.75, 16.07], [4.77, 4.59, 19.16], [6.36, 3.67, 20.71], [4.77, 4.59, 22.27], [0.01, 3.67, 25.31], [0.02, 5.49, 26.89], [0.01, 3.65, 28.43], [4.76, 6.43, 6.81], [4.76, 8.26, 8.37], [4.76, 6.43, 9.92], [3.18, 5.5, 12.96], [3.18, 7.34, 14.51], [3.18, 5.5, 16.07], [3.18, 7.34, 19.16], [4.77, 6.42, 20.71], [3.18, 7.34, 22.27], [4.78, 6.41, 25.33], [4.78, 8.25, 26.87], [4.79, 6.42, 28.43], [3.18, 9.18, 6.81], [3.18, 0.01, 8.37], [3.18, 9.18, 9.92], [1.59, 8.26, 12.96], [1.59, 10.09, 14.51], [1.59, 8.26, 16.07], [1.59, 10.09, 19.16], [3.18, 9.17, 20.71], [1.59, 10.09, 22.27], [3.19, 9.16, 25.31], [3.19, 11.0, 26.85], [3.19, 9.18, 28.42], [6.35, 9.18, 6.81], [6.35, 0.01, 8.37], [6.35, 9.18, 9.92], [4.77, 8.26, 12.96], [4.77, 10.09, 14.51], [4.77, 8.26, 16.07], [4.77, 10.09, 19.16], [6.36, 9.17, 20.71], [4.77, 10.09, 22.27], [0.01, 9.16, 25.31], [0.01, 11.0, 26.85], [0.01, 9.18, 28.41], [6.18, 0.63, 50.8], [3.58, 6.47, 50.57], [2.33, 3.95, 50.64], [3.26, 8.54, 49.34], [6.26, 0.16, 49.2], [0.02, 3.54, 50.17], [3.01, 5.15, 49.56], [0.63, 1.59, 48.31], [4.6, 10.92, 48.4], [0.77, 9.62, 48.57], [3.56, 6.48, 47.92], [1.32, 5.41, 48.61], [4.22, 3.99, 48.51], [4.65, 6.82, 46.83], [0.4, 8.91, 47.12], [1.17, 6.05, 47.14], [5.23, 8.35, 47.24], [1.45, 7.67, 47.12], [5.93, 5.86, 46.83], [1.49, 1.6, 46.93], [3.79, 3.47, 47.05], [4.19, 0.55, 46.96], [2.21, 3.03, 46.97], [4.64, 2.09, 46.84], [2.58, 0.4, 46.97], [4.73, 10.83, 45.65], [0.71, 9.71, 45.77], [0.65, 1.42, 45.59], [1.75, 5.43, 45.77], [4.08, 4.3, 45.71], [4.02, 6.98, 45.37], [3.11, 9.16, 44.49], [6.29, 10.99, 44.49], [6.29, 3.66, 44.49], [3.11, 5.49, 44.49], [1.48, 10.91, 43.33], [5.44, 9.7, 43.33], [5.59, 1.36, 43.33], [4.66, 5.4, 43.33], [2.27, 4.19, 43.33], [2.42, 6.87, 43.33], [1.6, 6.95, 41.95], [5.78, 8.95, 41.96], [5.14, 6.07, 41.95], [0.97, 8.45, 41.95], [4.79, 7.66, 41.95], [0.4, 5.86, 41.96], [4.78, 1.45, 41.95], [2.6, 3.45, 41.96], [1.96, 0.57, 41.95], [4.15, 2.95, 41.95], [1.61, 2.15, 41.95], [3.58, 0.36, 41.96], [5.59, 1.36, 40.57], [1.48, 10.91, 40.57], [5.45, 9.7, 40.58], [2.42, 6.87, 40.57], [4.66, 5.41, 40.57], [2.27, 4.19, 40.58], [3.11, 9.16, 39.43], [6.29, 10.99, 39.42], [6.29, 3.66, 39.43], [3.11, 5.49, 39.42], [0.63, 1.37, 38.27], [4.75, 10.91, 38.27], [0.79, 9.7, 38.27], [3.81, 6.87, 38.27], [1.57, 5.41, 38.27], [3.96, 4.19, 38.27], [4.62, 6.95, 36.89], [0.45, 8.95, 36.89], [1.09, 6.07, 36.89], [5.26, 8.45, 36.89], [1.44, 7.66, 36.88], [5.83, 5.86, 36.89], [1.45, 1.45, 36.89], [3.62, 3.45, 36.89], [4.27, 0.57, 36.89], [2.08, 2.95, 36.89], [4.62, 2.16, 36.88], [2.65, 0.36, 36.89], [4.76, 10.81, 35.58], [0.86, 9.73, 35.53], [0.56, 1.38, 35.54], [1.57, 5.37, 35.5], [4.08, 4.26, 35.58], [3.74, 6.95, 35.53], [3.09, 9.41, 34.13], [6.25, 10.95, 34.37], [0.06, 3.48, 34.0], [3.19, 5.46, 34.51], [1.33, 0.56, 33.17], [5.77, 9.19, 33.43], [4.97, 0.71, 33.23], [4.84, 5.68, 33.44], [2.76, 4.0, 33.35], [2.22, 6.75, 33.02], [1.15, 6.89, 31.92], [5.58, 8.92, 31.85], [4.82, 6.01, 31.88], [0.75, 8.34, 31.38], [4.6, 7.6, 31.58], [0.1, 5.75, 31.5], [4.77, 0.83, 31.59], [3.24, 3.56, 31.86], [1.57, 1.18, 31.65], [4.52, 2.58, 31.67], [1.85, 2.82, 31.42], [3.05, 0.57, 31.25], [0.06, 1.08, 31.01], [4.96, 10.16, 31.1], [3.75, 5.01, 31.15]], "largest_force_eV_per_A": 0.034}, "notes_on_the_results": {"warnings": ["In the slab of BaTiSi₃O₉, the elements' potentials have shifted from the bulk's by amounts that differ by 0.71 eV, and their mean places its edges.", "BaTiSi₃O₉'s bare levels, and so the dipole, are those of its partly filled plane, and may be far from a real surface's. So may the line-up, where the crystals hardly bond.", "The joined cell has rearranged, moving an atom of O in BaTiSi₃O₉ by 1.9 Å, and another search could end elsewhere.", "Alone, the slab of BaTiSi₃O₉ has rearranged, moving an atom of O by 1.9 Å, much as in the joined cell. Its bare levels are that slab's, and the work is measured against it."]}, "run_times": ["structure search with the learned potential PET-MAD and D3 (208 atoms): 687 s on 16 vCPUs (AMD EPYC).", "r²SCAN+rVV10 potentials and edges of a bulk crystal in our DFT code, 2 runs (3 to 28 atoms): 8 to 9 s each on 16 vCPUs (AMD EPYC).", "HSE06 band edges of a bulk crystal in our DFT code (3 atoms): 17 s on 16 vCPUs (AMD EPYC).", "HSE06 band edges of a bulk crystal in our DFT code (28 atoms): 24 s on 60 vCPUs (Intel Xeon).", "r²SCAN+rVV10 relaxation of a slab in our DFT code, 5 runs (96 to 208 atoms): 90 to 1,519 s each on 16 vCPUs (AMD EPYC, Intel Xeon).", "r²SCAN+rVV10 single point of a slab in our DFT code, 5 runs (96 to 208 atoms): 55 to 762 s each on 16 vCPUs (AMD EPYC, Intel Xeon)."]}